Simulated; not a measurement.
{"material": "Pm-3m HoTl(100) on I4mm Pb₂ZrTiO₆(110) [perovskite (100)]", "family": "metals on semiconductors and insulators", "design": {"substrate": "Pb2ZrTiO6", "film": "HoTl", "fit": 1}, "method": "One abrupt interface between two stoichiometric slabs in vacuum, at 0 K, with the film strained to the substrate. The bulk runs that line the slabs up are on that build too, but HSE06's edges are from an earlier one, and keep the places that they have there against the middle of r²SCAN+rVV10's gap. Indices are on the axes of each space group's standard setting. Each crystal was relaxed beforehand in r²SCAN+rVV10 in VASP. The learned potential PET-MAD ranked its faces and endings, and with D3 chose the arrangement, and but for magnetic metals and some other magnets set the film's thinning and inner displacements and each slab's far face, which DFT holds as they are. On earlier builds of our DFT code (PAW, 480 eV, dipole correction), r²SCAN+rVV10 first relaxed up to 6 Å on each side of the interface, and the same atoms of each slab alone, for up to three pairs of endings. The values are those of the pair with the highest work of separation less the cost of its two cuts, which is the potential's less what the bare slabs gain in DFT. Band edges are those of the unstrained bulk crystals in HSE06, plus any spin–orbit shift, lined up by the atoms' potentials in each slab's middle, and followed to the interface along any field there. The spin–orbit shifts of Pb₂ZrTiO₆ are HSE06's own, on that build. They're how far the whole zone's edges move, against the mean potential, when the coupling is turned on.", "check_against_measurements": {"summary": "The barriers were compared with published measurements on 249 pairs, whatever face was measured and with a pair's two barriers related by its measured gap, and were 0.45 eV off for electrons and 0.53 for holes (root mean square), with the largest misses on wide gaps. Their differences between two substrates under one metal beat predicting none, though for electrons only narrowly without the gaps of over 5 eV, but those between two metals on one substrate didn't: they were 0.44 eV off against 0.38, though 70% of those measured at 0.2 eV or more had the right sign. The works were compared with those of 62 pairs, mostly from liquid drops on ceramics or glass and then raised by 28% (the median by which the solid metals' calculated surface energies exceed their liquids' measured surface tensions), and were 0.76 J/m² too high on average, most of all on nitrides, SiC and diamond, and their differences were worse than predicting none (1.04 against 0.54 J/m²). The dipole is unchecked. Where two metals' barriers were calculated to differ by 0.65 eV or more, the measured difference was typically a third of that, so a ranking of metals is the calculation's, and may not hold in real contacts. The 25 electron barriers that were calculated at 0.6 eV or less, with 1.5 eV or more for holes, were 0.5 eV too low on average. About a fifth of the library was added after this comparison: most of its magnets, ordered alloys and semimetals, every crystal of over 24 atoms, and those with Pr, Nd or a noble gas. Eleven electron barriers with those metals, seven of them Cr's, were then 0.77 eV off, or 0.43 without Cr on BN, which was 2.2 eV too low. Three more were stopped unfinished.", "properties": {"electron barrier": {"bar": "missed, with an error in a change of substrate of 0.63 eV, against a bar of 0.40 and 1.31 for predicting no change", "least_change_taken_as_resolved": "0.65 eV"}, "hole barrier": {"bar": "missed, with an error in a change of substrate of 0.80 eV, against a bar of 0.40 and 1.71 for predicting no change", "least_change_taken_as_resolved": "0.8 eV"}}, "failed": {"a barrier's change between two metals on one substrate": "an error of 0.44 eV, against a bar of 0.40 and 0.38 for predicting no change", "work of separation": "an error in a change of 1.04 J/m², against a bar of 0.45 and 0.54 for predicting no change"}}, "known_limit": "Against measurements of liquid metals on crystals with a gap, this method's works of separation did worse than predicting no change. They are those of ideal, clean faces, and can be many times the measured ones, above all on diamond, SiC and nitrides. Our DFT code often warns that a k-mesh, which is shifted off Γ, lacks the crystal's symmetry. For 107 bulk crystals with that warning, the HSE06 gaps were within 0.1 eV of VASP's. Its effect on the slabs is untested.", "warnings": ["Pb₂ZrTiO₆ is a small ordered cell, which stands for a crystal whose mixed atoms are usually disordered. Its gap and band edges may differ from a random one's by a few tenths of an eV.", "Nothing tests how far the two crystals would react in time, or whether this interface could be grown. Other faces, endings or oxygen contents can give very different values."], "caution": "Some of these results are doubtful; see the notes after them.", "substrate": {"formula": "Pb2ZrTiO6", "space_group": "I4mm", "lattice_lengths_A": [5.683, 5.683, 8.287], "face": "(110)", "cells_in_the_ending": 1, "outer_planes_before_relaxing": "ZrTiO₄, Pb₂O₂ at 2.0 Å", "on_the_relaxed_bare_face": "each element's outermost atom lies at a depth of 0.0 Å for O, 0.3 Å for Zr, 0.3 Å for Ti and 1.6 Å for Pb", "hse06_gap_eV": 3.11, "r2scan_rvv10_gap_without_spin_orbit_coupling_eV": 2.58, "spin_orbit_coupling_included": true, "bare_ionisation_energy_eV": 6.18, "bare_electron_affinity_eV": 3.07}, "film": {"formula": "HoTl", "space_group": "Pm-3m", "lattice_lengths_A": [3.731, 3.731, 3.731], "face": "(100)", "cells_in_the_ending": 1, "outer_planes_before_relaxing": "Ho, Tl at 1.9 Å", "on_the_relaxed_bare_face": "each element's outermost atom lies at a depth of 0.0 Å for Ho and 1.8 Å for Tl", "note": "The lattice lengths are the unstrained crystal's, and the bare levels the strained film's.", "bare_work_function_eV": 3.5}, "fit": "5 cells of HoTl(100) on 2 of Pb₂ZrTiO₆(110), with [02-1] along [1-10], in 66.6 Å² and 140 atoms; the film is strained by −0.7% and −3.7% in the plane and +4.8% along its normal", "values": {"electron_barrier_eV": 0.09, "hole_barrier_eV": 3.02, "work_of_separation_J_per_m2": 3.12, "shortest_distance_across_A": 2.13, "interface_dipole_eV": 0.35}, "standard_errors": {"electron_barrier_eV": 0.2, "hole_barrier_eV": 0.2, "interface_dipole_eV": 0.2}, "definitions": {"electron_barrier_eV": "The substrate's conduction edge less the Fermi level.", "hole_barrier_eV": "The Fermi level less the substrate's valence edge.", "work_of_separation_J_per_m2": "The energy to part the interface into two relaxed slabs, with the film still strained.", "shortest_distance_across_A": "The shortest distance between an atom of the substrate and one of the film.", "interface_dipole_eV": "How far joining raises the film's levels against the substrate's, from where a common vacuum level puts them.", "standard_errors": "Rough allowances for tied endings, a field in a slab, charge in r²SCAN's bands or a semimetal's gap on the k-mesh. They aren't statistical, and leave out the method's own error."}, "search": ["the learned potential PET-MAD, with D3's dispersion, relaxed 32 placings of 4 pairs of endings, and has a work of separation of 2.85 J/m² for this one", "Pb₂ZrTiO₆ ends, before relaxing and in one cell of its face, in ZrTiO₄, Pb₂O₂ at 2.0 Å", "HoTl ends, before relaxing and in one cell of its face, in Ho, Tl at 1.9 Å", "Pb₂ZrTiO₆'s indices are on its ordered cell's axes, and its (110) is the (100) face of its parent perovskite", "the potential has no spin, and was given Y in place of Ho"], "other_endings": ["in the same DFT with Pb₂ZrTiO₆ ending in Pb₂O₂, ZrTiO₄ at 2.1 Å, which ranks 0.88 J/m² behind: electron barrier 0.03 eV, hole barrier 3.08 eV, dipole +1.01 eV and work of separation 2.28 J/m², with a bare ionisation energy of 5.57 eV for Pb₂ZrTiO₆ and Ho–O nearest across (its joined cell's furthest atom, of Pb, moved 2.19 Å; less sure, for charge in r²SCAN's own bands, a rearranged joined cell, the start of a reaction or of mixing and a slab that may have changed form)"], "bonding": "shortest distance across 2.13 Å (Ho–O, the film's atom first); contacts within 1.17 times their covalent radii and 0.7 Å of both atoms' shortest: Ho–O 25.5 per nm² at 2.13–2.35 Å", "structure": {"cell_A": [[5.595, 5.769, 0.0], [-5.949, 5.769, 0.0], [0.0, 0.0, 48.0]], "symbols": "O Pb Pb O Zr Ti O O O O O Pb Pb O Zr Ti O O O O O Pb Pb O Zr Ti O O O O O Pb Pb O Zr Ti O O O O O Pb Pb O Zr Ti O O O O O Pb Pb O Zr Ti O O O O O Pb Pb O Zr Ti O O O O O Pb Pb O Zr Ti O O O O O Pb Pb O Zr Ti O O O O O Pb Pb O Zr Ti O O O O Tl Ho Tl Ho Tl Ho Tl Ho Tl Ho Tl Ho Tl Ho Tl Ho Tl Ho Tl Ho Tl Ho Tl Ho Tl Ho Tl Ho Tl Ho Tl Ho Tl Ho Tl Ho Tl Ho Tl Ho", "substrate_atoms": 100, "positions_from_the_learned_potential_A": [[-1.15, 7.33, 6.86], [-1.85, 9.63, 6.96], [1.29, 1.42, 6.89], [1.71, 3.7, 6.99], [-1.45, 6.9, 8.86], [1.47, 4.09, 8.81], [-2.52, 8.63, 8.91], [-0.03, 5.16, 8.75], [2.82, 5.53, 8.78], [0.63, 2.26, 8.96], [1.75, 3.92, 10.82], [-4.52, 7.1, 10.97], [-1.76, 9.86, 10.92], [-1.23, 6.88, 10.94], [1.51, 4.14, 12.9], [-1.45, 7.01, 12.9], [0.11, 5.5, 12.9], [-2.77, 8.28, 12.9], [0.28, 2.45, 12.9], [3.16, 5.42, 12.9], [-1.26, 6.82, 14.85], [-1.7, 10.05, 14.91], [-4.5, 7.16, 14.91], [1.72, 3.93, 14.97], [-1.47, 7.02, 16.92], [1.52, 4.12, 16.92], [-2.87, 8.38, 16.92], [0.2, 5.4, 16.92], [3.07, 5.33, 16.92], [0.36, 2.53, 16.92], [1.72, 3.93, 18.87], [-4.5, 7.16, 18.93], [-1.7, 10.05, 18.93], [-1.26, 6.82, 18.99], [1.48, 4.09, 20.95], [-1.41, 7.03, 20.92], [0.17, 5.58, 20.97], [-2.7, 8.39, 21.0], [0.21, 2.49, 20.81], [3.16, 5.41, 20.99], [-1.17, 7.01, 22.92], [-1.53, 10.0, 22.58], [-4.07, 6.85, 22.89], [1.7, 4.07, 23.1], [-1.61, 6.72, 25.0], [1.58, 4.05, 24.89], [-3.01, 8.36, 25.31], [0.09, 5.34, 25.24], [2.98, 5.43, 25.44], [0.24, 2.65, 25.53], [-0.97, 1.56, 6.86], [-1.67, 3.86, 6.96], [1.12, 7.19, 6.89], [1.54, 9.47, 6.99], [4.32, 6.9, 8.86], [1.3, 9.86, 8.81], [-2.34, 2.86, 8.91], [-0.21, 10.93, 8.75], [-2.96, 5.53, 8.78], [0.45, 8.03, 8.96], [-4.03, 3.92, 10.82], [1.26, 7.1, 10.97], [-1.59, 4.09, 10.92], [-1.05, 1.11, 10.94], [1.33, 9.91, 12.9], [4.32, 7.01, 12.9], [-0.07, 11.27, 12.9], [3.0, 8.28, 12.9], [0.1, 8.22, 12.9], [-2.62, 5.42, 12.9], [4.51, 6.82, 14.85], [-1.53, 4.28, 14.91], [1.27, 7.16, 14.91], [1.54, 9.7, 14.97], [4.31, 7.02, 16.92], [1.34, 9.89, 16.92], [2.9, 8.38, 16.92], [0.03, 11.17, 16.92], [-2.7, 5.33, 16.92], [0.18, 8.3, 16.92], [1.54, 9.7, 18.87], [1.27, 7.16, 18.93], [-1.53, 4.28, 18.93], [4.51, 6.82, 18.99], [-4.19, 4.1, 20.91], [-1.26, 1.29, 20.91], [-0.09, 11.21, 21.08], [2.95, 8.26, 20.92], [0.1, 8.27, 20.92], [-2.69, 5.54, 21.1], [4.45, 6.88, 22.99], [-1.55, 4.33, 22.99], [1.22, 7.14, 22.78], [1.45, 9.56, 23.03], [-1.18, 1.16, 24.92], [-3.93, 4.35, 24.89], [-2.64, 2.66, 25.36], [-5.54, 5.56, 25.46], [-2.85, 5.5, 26.23], [0.07, 8.36, 25.18], [0.13, 4.67, 41.14], [-1.1, 6.98, 39.32], [0.13, 4.67, 37.39], [-1.1, 6.98, 35.37], [0.12, 4.67, 33.42], [-1.07, 6.94, 31.68], [0.44, 4.59, 29.18], [-1.13, 7.1, 28.66], [-2.32, 9.28, 41.14], [2.4, 5.82, 39.32], [-2.32, 9.29, 37.39], [2.4, 5.82, 35.37], [-2.33, 9.29, 33.42], [2.33, 6.02, 31.27], [3.34, 3.89, 29.13], [1.39, 6.98, 26.32], [-0.92, 1.21, 41.14], [-2.15, 3.52, 39.32], [-0.92, 1.21, 37.39], [-2.15, 3.52, 35.37], [-0.93, 1.21, 33.42], [-1.97, 3.53, 31.24], [-1.11, 1.23, 28.83], [-1.29, 3.92, 26.75], [-3.37, 5.82, 41.14], [1.35, 2.36, 39.32], [-3.37, 5.83, 37.39], [1.35, 2.36, 35.37], [-3.38, 5.82, 33.42], [1.42, 2.37, 31.26], [-3.55, 5.71, 29.69], [-4.35, 7.1, 26.85], [1.17, 8.13, 41.14], [-0.05, 10.44, 39.32], [1.17, 8.14, 37.39], [-0.05, 10.44, 35.37], [1.17, 8.13, 33.42], [-0.32, 10.33, 31.21], [1.48, 8.52, 29.06], [-1.34, 9.67, 26.28]], "relaxed_positions_A": [[-1.15, 7.33, 6.86], [-1.85, 9.63, 6.96], [1.29, 1.42, 6.89], [1.71, 3.7, 6.99], [-1.45, 6.9, 8.86], [1.47, 4.09, 8.81], [-2.52, 8.63, 8.91], [-0.03, 5.16, 8.75], [2.82, 5.53, 8.78], [0.63, 2.26, 8.96], [1.75, 3.92, 10.82], [-4.52, 7.1, 10.97], [-1.76, 9.86, 10.92], [-1.23, 6.88, 10.94], [1.51, 4.14, 12.9], [-1.45, 7.01, 12.9], [0.11, 5.5, 12.9], [-2.77, 8.28, 12.9], [0.28, 2.45, 12.9], [3.16, 5.42, 12.9], [-1.26, 6.82, 14.85], [-1.7, 10.05, 14.91], [-4.5, 7.16, 14.91], [1.72, 3.93, 14.97], [-1.47, 7.02, 16.92], [1.52, 4.12, 16.92], [-2.87, 8.38, 16.92], [0.2, 5.4, 16.92], [3.07, 5.33, 16.92], [0.36, 2.53, 16.92], [1.72, 3.93, 18.87], [-4.5, 7.16, 18.93], [-1.7, 10.05, 18.93], [-1.26, 6.82, 18.99], [1.54, 4.04, 20.99], [-1.44, 7.07, 20.9], [0.25, 5.57, 20.98], [-2.76, 8.29, 20.77], [0.14, 2.54, 20.77], [3.09, 5.46, 20.8], [-1.08, 7.03, 22.9], [-1.4, 10.13, 22.77], [-4.2, 7.06, 23.32], [1.74, 4.44, 23.22], [-1.53, 7.08, 24.85], [1.71, 4.3, 24.98], [-2.87, 8.73, 25.62], [0.32, 5.64, 25.44], [3.1, 5.6, 25.64], [0.39, 2.78, 25.43], [-0.97, 1.56, 6.86], [-1.67, 3.86, 6.96], [1.12, 7.19, 6.89], [1.54, 9.47, 6.99], [4.32, 6.9, 8.86], [1.3, 9.86, 8.81], [-2.34, 2.86, 8.91], [-0.21, 10.93, 8.75], [-2.96, 5.53, 8.78], [0.45, 8.03, 8.96], [-4.03, 3.92, 10.82], [1.26, 7.1, 10.97], [-1.59, 4.09, 10.92], [-1.05, 1.11, 10.94], [1.33, 9.91, 12.9], [4.32, 7.01, 12.9], [-0.07, 11.27, 12.9], [3.0, 8.28, 12.9], [0.1, 8.22, 12.9], [-2.62, 5.42, 12.9], [4.51, 6.82, 14.85], [-1.53, 4.28, 14.91], [1.27, 7.16, 14.91], [1.54, 9.7, 14.97], [4.31, 7.02, 16.92], [1.34, 9.89, 16.92], [2.9, 8.38, 16.92], [0.03, 11.17, 16.92], [-2.7, 5.33, 16.92], [0.18, 8.3, 16.92], [1.54, 9.7, 18.87], [1.27, 7.16, 18.93], [-1.53, 4.28, 18.93], [4.51, 6.82, 18.99], [-4.23, 4.18, 20.9], [-1.3, 1.29, 20.9], [-0.12, 11.27, 21.05], [2.88, 8.25, 20.88], [0.08, 8.3, 20.87], [-2.6, 5.47, 21.07], [4.1, 6.8, 22.92], [-1.66, 4.39, 23.11], [1.41, 7.03, 22.59], [1.47, 9.66, 23.02], [-0.95, 1.13, 24.82], [-4.66, 4.55, 24.72], [-2.42, 2.58, 25.38], [-5.53, 5.7, 26.11], [-2.14, 6.25, 26.72], [0.04, 8.65, 25.57], [-0.14, 4.62, 41.11], [-1.37, 6.93, 39.29], [-0.14, 4.63, 37.36], [-1.37, 6.93, 35.35], [-0.14, 4.62, 33.39], [-1.29, 6.92, 31.72], [0.2, 4.22, 29.11], [-1.29, 6.78, 28.6], [-2.59, 9.24, 41.11], [2.13, 5.78, 39.29], [-2.59, 9.24, 37.36], [2.13, 5.78, 35.35], [-2.6, 9.24, 33.39], [2.04, 5.92, 31.13], [3.17, 3.48, 29.45], [1.63, 7.22, 26.4], [-1.19, 1.16, 41.11], [-2.42, 3.47, 39.29], [-1.19, 1.16, 37.36], [-2.42, 3.47, 35.35], [-1.19, 1.16, 33.39], [-2.26, 3.49, 31.34], [-1.3, 1.34, 28.97], [-1.24, 4.17, 26.33], [-3.64, 5.78, 41.11], [1.08, 2.32, 39.29], [-3.64, 5.78, 37.36], [1.08, 2.32, 35.35], [-3.64, 5.78, 33.39], [1.03, 2.3, 31.43], [-3.81, 5.72, 29.81], [-4.22, 7.32, 26.91], [0.91, 8.08, 41.11], [-0.32, 10.39, 39.29], [0.91, 8.09, 37.36], [-0.32, 10.39, 35.35], [0.9, 8.08, 33.39], [-0.55, 10.33, 31.31], [1.14, 8.43, 29.27], [-1.41, 9.98, 26.78]], "largest_force_eV_per_A": 0.076}, "notes_on_the_results": {"warnings": ["The Fermi level has reached r²SCAN's own conduction band, whose carriers hold it back, so the barriers are less sure. The edges are read just behind the relaxed atoms.", "The joined cell has rearranged, moving an atom of O in Pb₂ZrTiO₆ by 2.1 Å and an atom of Ho in HoTl by 1.9 Å, and another search could end elsewhere.", "The crystals have begun to react or mix, and the values include that. These atoms have lost at least half of their shortest bonds to their own crystal, and are bonded to the other: 2 O of Pb₂ZrTiO₆ (from Ti to Ho).", "In the joined cell, through much of the slab of HoTl, some distances between neighbours have changed by about 0.4 Å beyond any strain, so it may no longer have the structure that is named.", "The 4f electrons of Ho are held in the core, as for a trivalent atom. The earlier builds, which ran the first relaxations and any first HSE06 run, had pslibrary's PAW files with an added f projector that was set by agreement with VASP.", "The comparison with measurements had no search of the whole zone, and took every spin–orbit shift from r²SCAN, so it doesn't test how the edges of Pb₂ZrTiO₆ are found here."]}, "run_times": ["structure search with the learned potential PET-MAD and D3 (140 atoms): 697 s on 16 vCPUs (AMD EPYC).", "r²SCAN+rVV10 potentials and edges of a bulk crystal in our DFT code (10 atoms): 7 s on 16 vCPUs (AMD EPYC).", "HSE06 band edges of a bulk crystal in our DFT code (10 atoms): 39 s on 16 vCPUs (Intel Xeon).", "r²SCAN+rVV10 relaxation of a slab in our DFT code, 5 runs (40 to 140 atoms): 59 to 1,517 s each on 16 vCPUs (Intel Xeon).", "r²SCAN+rVV10 single point of a slab in our DFT code, 5 runs (40 to 140 atoms): 37 to 1,206 s each on 16 vCPUs (Intel Xeon).", "r²SCAN+rVV10 single point of a slab in our DFT code, 2 runs (140 atoms): 181 to 222 s each on 32 vCPUs (AMD EPYC, Intel Xeon).", "r²SCAN+rVV10 single point of a slab in our DFT code, 2 runs (100 atoms): 81 to 84 s each on 16 vCPUs (AMD EPYC).", "r²SCAN+rVV10 single point of a slab in our DFT code (40 atoms): 29 s on 8 vCPUs (AMD EPYC).", "potentials and band edges of a bulk crystal in our DFT code, in r²SCAN+rVV10 (10 atoms): 8 s on 16 vCPUs (Intel Xeon).", "HSE06 band edges of Pb₂ZrTiO₆, at listed points and over the zone, in our DFT code (10 atoms): 21 s on 16 vCPUs (AMD EPYC).", "HSE06 band edges of Pb₂ZrTiO₆ over the zone, without and with spin–orbit coupling, each started from r²SCAN, in our DFT code (10 atoms): 351 s on 16 vCPUs (Intel Xeon)."]}